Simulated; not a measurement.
{"formula": "Ba2NiP2", "space_group": "C2/m", "property": "Bader charges", "method": {"name": "r²SCAN+rVV10, with Bader's analysis of the density", "program": "our DFT code", "known_error": "In our tests on over 100 crystals, our DFT code's and VASP's mean charges of an element differed by 0.01 e in the median, and by about 0.3 e at most, in perchlorates, where our DFT code's match a calculation with all the electrons."}, "notes": ["Sites are numbered by element in the order of the structure's list, and are given only where an element's atoms differ by 0.05 e or more.", "A Bader charge is not an oxidation state: in a salt it's usually smaller, and in an alloy it also counts how the atoms share the space.", "Our own script averages the atoms' charges, and gives any maximum of the density on a bond between two like atoms of a non-metal or metalloid to those atoms.", "Electrons between the atoms, as in an electride, count as an atom's unless the density has a maximum there."], "structure": {"cell": {"a": 11.734, "b": 4.023, "c": 10.999, "beta": 106.26}, "sites": [["Ba", "4i", 0.0897, 0, 0.4033], ["Ba", "4i", 0.3008, 0, 0.8636], ["Ni", "4i", 0.4325, 0, 0.1733], ["P", "4i", 0.0337, 0, 0.9091], ["P", "4i", 0.3595, 0, 0.3403]], "relaxed_in": "r²SCAN+rVV10", "starting_structure": "a guess, made by putting other elements into a known structure and scaling its cell"}, "values": {"mean_charges_e": {"Ba": 1.24, "Ni": -0.15, "P": -1.17}, "charges_of_unlike_sites_e": {"P1": -0.87, "P2": -1.46}, "mean_basin_volumes_Å3": {"Ba": 26.7, "Ni": 16.5, "P": 27.3}}, "ground_state": {"method": "r²SCAN+rVV10", "program": "our DFT code", "energy_above_hull_meV_per_atom": 119, "magnetic_order": "none"}, "run_times": {"this_property": ["Our DFT code, r²SCAN+rVV10 single point with Bader charges (10 atoms, 384 k-points): 22 s on 16 vCPUs (AMD EPYC)."]}}